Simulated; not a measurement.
{"property": "local vibrational modes of a defect", "host": "θ-Al₂O₃", "formula": "Al2O3", "defect": "a vacancy of O paired with an interstitial H", "symbol": "v_O–H_i", "charge": "+1", "space_group_of_the_host": "C2/m", "series": ["Local modes of an interstitial H paired with another defect, in θ-Al₂O₃", "Local modes of v_O–H_i in θ-Al₂O₃, by charge", "Local modes of v_O–H_i(+1) across hosts"], "method": "Every value is calculated by DFT, and not measured, in the plane-wave PAW program VASP 6.6.1, and is in the meta-GGA r²SCAN unless it's under another method's name. The cell has 100 sites, on the lattice of r²SCAN in our DFT code, with one mean-value k-point, a cutoff of 500 eV and the PAW files Al, H_GW and O_GW_new. Its charge has a uniform background, and its forces no correction for that. Each run began with a rough one in PBEsol, from neutral atoms, whose mismatch in charge can set off a BRMIX warning there. The form and spin that it starts from were the lowest at this charge in HSE06, in a search of many sites, shapes and spins in our DFT code, on an earlier build, in which this charge is stable for some Fermi levels. That leaves out states whose carrier spreads into the host's bands. Such a search misses a lower form in about 4% of cases. r²SCAN relaxed that start, and moved the light atom (H#1) by ±0.02 Å along three axes. The other force constants began as the perfect supercell's in r²SCAN, with guessed springs for new bonds. Those that a local mode needs were then calculated, by further moves along it, until at least 95% of it lay along calculated moves. That analysis is by our own code. To compare methods, the screened hybrid HSE06 and the GGAs PBEsol and RPBE were each set to relax the defect in that cell, and to move it there along the highest of those modes, up to three (only the highest of a degenerate set), allowing for a small change in their shape. All keep that one lattice. Each method's own would change its values. There is no dispersion term, spin–orbit coupling, temperature or zero-point expansion of the lattice.", "lab_check": "For modes of H, r²SCAN passed a check against 43 measured lines, mostly stretches, in Si, Ge, III–V and II–VI compounds and oxides. Taking the anharmonic fundamental where one is given, it was 3.3% off on average and 12% at worst, and its changes between defects in one host were 15% off, with the right sign in all 61 that were over 3%. Ten of those stretches have only a harmonic value, which was 5% too high on average. With the same anharmonic shifts, HSE06 was about 4% off (mostly too high), PBEsol 6% (mostly too low) and RPBE 3%. Over both H and heavier atoms, 45 isotope shifts were 4.6% off. Most of the measured lines were read in abstracts, reviews and tables, and no mode in a gap of the host's bands was among them.", "known_error": "In 95 defects in oxides, nitrides and other crystals with wide gaps, a cell of about twice this size changed local modes by 0.5% on average and 2.6% at most, but for one that relaxed otherwise. A 2×2×2 k-mesh changed those of about 120 defects by 0.2% on average and 3% at most. Harder PAW files at 950 eV changed 115 defects' modes by 0.5% on average and 7% at most. Moving every atom changed three defects' by at most 0.2%. A mode near a band's edge can count as local in one cell and not in another, and one can be missed if it's weakly localised, above all in a gap, or if it lies mostly on a displaced neighbour. Under 1,000 cm⁻¹ HSE06's values, which come from its forces, are now and then rough. ", "definitions": "A local mode here lies outside the perfect crystal's phonon bands (over 1% above their top, or in a gap and 2.5% clear of them), and has at least 30% of its kinetic energy on the light atoms and their neighbours. The defect's other atoms may have modes of their own, which are given apart, and only where they were calculated and lie over 2% above the bands. The point group is that of the atoms within about 3 Å of the defect, to 0.05 Å. Modes that it makes degenerate are given as one, at their mean, since the cell's shape and its k-points can split them, and can lower the point group too. Wavenumbers are harmonic unless they're called anharmonic, and are for each element's commonest isotope. Whether a mode shows in infrared absorption or Raman scattering isn't calculated. A light atom's force constants and own wavenumbers are with every other atom held, along its three principal axes, and aren't lines of a spectrum. Its quartiles are those of the wavenumbers among which its kinetic energy along that axis is shared once all atoms move. Inside the host's bands these are rough, since they rest mostly on the perfect crystal's force constants, and are no sharp lines. A small v is a vacancy.", "notes": ["In the search the H simply filled the vacancy's site, so this is substitutional H."], "structure_in_r²SCAN": {"shape": "One H lies on a 3-fold site of O, with 1 Al at 1.71 Å.", "point_group": "Cs", "atoms_Å": {"H#1": "0.000 0.000 0.000", "Al#2": "0.432 0.001 1.654", "Al#3": "0.376 -1.576 -1.384", "Al#4": "0.376 1.577 -1.385"}, "largest_force_left_eV/Å": 0.004}, "electrons_in_r²SCAN": {"net_spin_μB": 0, "least_gap_within_one_spin_at_the_k_point_eV": 6.21, "energies_of_other_net_spins_above_it_unrelaxed_eV": {"2 μB": 6.21}}, "top_of_the_host's_phonon_bands_in_r²SCAN": "955 cm⁻¹, from the force constants of a perfect cell of 190 sites. Those lack the long-range field of the longest longitudinal optical waves, which may lie higher, or in a gap. Without that field a gap among the optical bands can also close, and a mode in it then isn't listed.", "local_modes": [{"r²SCAN_wavenumber_cm⁻¹": 1542, "degeneracy": 1, "lies": "61% above the host's phonon bands", "motion": "It mainly stretches Al#2–H#1.", "shares_of_its_kinetic_energy": {"H#1": 0.97}, "moves_for_a_longest_of_1": {"H#1": "-0.27 0.00 -0.96"}, "changes_of_bonds_with_those_moves": {"H#1–Al#2": 1.02, "H#1–Al#3": -0.57, "H#1–Al#4": -0.57}, "isotopes_in_r²SCAN": [{"change": "D in place of H at H#1", "wavenumber_cm⁻¹": 1109, "shift_cm⁻¹": -432.3, "ratio_of_H's_to_D's": 1.39}], "by_method_cm⁻¹": {"r²SCAN": 1542, "HSE06": 1535, "PBEsol": 1492, "RPBE": 1549}, "methods'_range_as_%_of_their_mean": 3.7}], "light_atoms_in_r²SCAN": [{"atom": "H#1", "neighbours_Å": {"Al#2": 1.709, "Al#3": 2.131, "Al#4": 2.132}, "principal_axes": [{"axis": "-0.28 0.00 -0.96", "force_constant_eV/Å²": 8.59, "own_wavenumber_cm⁻¹": 1522, "quartiles_cm⁻¹": [1540, 1540, 1540]}, {"axis": "-0.01 -1.00 0.00", "force_constant_eV/Å²": 2.9, "own_wavenumber_cm⁻¹": 884, "quartiles_cm⁻¹": [850, 940, 940]}, {"axis": "-0.96 0.01 0.28", "force_constant_eV/Å²": 2.81, "own_wavenumber_cm⁻¹": 870, "quartiles_cm⁻¹": [860, 900, 920]}], "harmonic_zero_point_energy_saved_by_D_meV": 59}], "bonds_by_method_Å": {"H#1–Al#2": {"r²SCAN": 1.709, "HSE06": 1.709, "PBEsol": 1.727, "RPBE": 1.707}}, "host_crystal": {"primitive_cell_Å": ["0.0000 2.9100 0.0000", "-1.3533 0.0000 5.4554", "5.9045 -1.4550 -0.0128"], "supercell_matrices": {"100 sites": [[-2, 1, 1], [-3, -1, -1], [0, -2, 0]]}}, "run_times": ["r²SCAN relaxation, force constants and local modes, in VASP, in the small cell (100 atoms): 1,801 s on 16 vCPUs (AMD EPYC).", "HSE06 relaxation and displacements, in VASP, in the small cell (100 atoms): 1,187 s on 32 vCPUs (AMD EPYC).", "PBEsol relaxation and displacements, in VASP, in the small cell (100 atoms): 382 s on 16 vCPUs (AMD EPYC).", "RPBE relaxation and displacements, in VASP, in the small cell (100 atoms): 478 s on 16 vCPUs (AMD EPYC).", "r²SCAN single point at another spin, in VASP, in the small cell (100 atoms): 238 s on 16 vCPUs (AMD EPYC)."]}